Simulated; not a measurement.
{"series": "Adsorption of the chlorosilanes on a free monolayer of MoSe₂", "what_changes": "the number of Cl", "about": "These values are gathered from the members' own records, and the series may have further members that aren't given here. A pair of members is compared in the methods that have both. The methods disagree on it if two put it in opposite orders, each by more than any stated margin, and it's otherwise too close to tell if one is within that margin. Signs are counted likewise. A percentage is null where the mean size is within the margin. Agreement between methods doesn't show that they're right.", "quantities": [{"quantity": "adsorption energy, in eV", "methods_and_checks": ["Plane-wave PAW DFT, with one adsorbate in a periodic slab's cell. A learned potential proposed the poses, r²SCAN+rVV10 relaxed the best, and the other functionals took its lowest structure, which they relaxed again on metals and left as it was elsewhere, so another form may be lower in them. Each value is for the lowest structure found in which the adsorbate stays whole, counted from the clean slab and the free adsorbate, and is negative for binding. A member that reacted in every start, or in effect in its lowest structure, is missing. Reactions weren't searched for and no barrier was calculated, so a member with no remark on a lower product may be only metastable too. Members can also differ in their cell, as each one's coverage shows, and unlike surfaces in their slab's thickness and in how fully they're ended."], "members": [{"member": "SiH4", "note": "0.7 per nm²; no bond to the surface; its class is unchecked against measurements", "r²SCAN+rVV10": -0.18, "rev-vdW-DF2": -0.18, "RPBE-D3": -0.22, "HSE06-D3": -0.31, "ωB97M-V": -0.23}, {"member": "SiH2Cl2", "note": "0.7 per nm²; no bond to the surface; its class is unchecked against measurements", "r²SCAN+rVV10": -0.32, "rev-vdW-DF2": -0.31, "RPBE-D3": -0.38, "HSE06-D3": -0.54, "ωB97M-V": -0.4}, {"member": "SiCl4", "note": "0.7 per nm²; no bond to the surface; its class is unchecked against measurements", "r²SCAN+rVV10": -0.38, "rev-vdW-DF2": -0.35, "RPBE-D3": -0.44, "HSE06-D3": -0.64, "ωB97M-V": -0.47}], "agreement": {"margin": 0.05, "all methods": {"on_each_member's_sign": {"agree": 3, "disagree": 0}, "on_each_pair's_order": {"agree": 2, "disagree": 0, "too_close_to_tell": 1}}, "rev-vdW-DF2 against r²SCAN+rVV10": {"on_each_member's_sign": {"agree": 3, "disagree": 0}, "on_each_pair's_order": {"agree": 2, "disagree": 0, "too_close_to_tell": 1}, "mean_difference": 0.0133, "mean_absolute_difference_as_percent_of_the_mean_size": 4.5, "mean_absolute_difference_in_changes_between_members_as_percent_of_their_mean_size": 15.0}, "RPBE-D3 against r²SCAN+rVV10": {"on_each_member's_sign": {"agree": 3, "disagree": 0}, "on_each_pair's_order": {"agree": 3, "disagree": 0}, "mean_difference": -0.0533, "mean_absolute_difference_as_percent_of_the_mean_size": 18.2, "mean_absolute_difference_in_changes_between_members_as_percent_of_their_mean_size": 10.0}, "HSE06-D3 against r²SCAN+rVV10": {"on_each_member's_sign": {"agree": 3, "disagree": 0}, "on_each_pair's_order": {"agree": 3, "disagree": 0}, "mean_difference": -0.203, "mean_absolute_difference_as_percent_of_the_mean_size": 69.3, "mean_absolute_difference_in_changes_between_members_as_percent_of_their_mean_size": 65.0}, "ωB97M-V against r²SCAN+rVV10": {"on_each_member's_sign": {"agree": 3, "disagree": 0}, "on_each_pair's_order": {"agree": 3, "disagree": 0}, "mean_difference": -0.0733, "mean_absolute_difference_as_percent_of_the_mean_size": 25.0, "mean_absolute_difference_in_changes_between_members_as_percent_of_their_mean_size": 20.0}}}]}